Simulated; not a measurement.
{"material": "C2/m Ni₃Sn₄(001) on Fd-3m Si(100)", "family": "metals on semiconductors and insulators", "design": {"substrate": "Si", "film": "Ni3Sn4", "fit": 1}, "method": "One abrupt interface between two stoichiometric slabs in vacuum, at 0 K, with the film strained to the substrate. Indices are on the axes of each space group's standard setting. Each crystal was relaxed beforehand in r²SCAN+rVV10 in VASP. The learned potential PET-MAD ranked its faces and endings, and with D3 chose the arrangement, and but for magnetic metals and some other magnets set the film's thinning and inner displacements and each slab's far face, which DFT holds as they are. r²SCAN+rVV10 in our DFT code (PAW, 480 eV, dipole correction) relaxed up to 6 Å on each side of the interface, and the same atoms of each slab alone, for up to three pairs of endings. The values are those of the pair with the highest work of separation less the cost of its two cuts, which is the potential's less what the bare slabs gain in DFT. Band edges are those of the unstrained bulk crystals in HSE06, plus any spin–orbit shift from r²SCAN in VASP, lined up by the atoms' potentials in each slab's middle, and followed to the interface along any field there.", "check_against_measurements": {"summary": "The barriers were compared with published measurements on 249 pairs, whatever face was measured and with a pair's two barriers related by its measured gap, and were 0.45 eV off for electrons and 0.53 for holes (root mean square), with the largest misses on wide gaps. Their differences between two substrates under one metal beat predicting none, though for electrons only narrowly without the gaps of over 5 eV, but those between two metals on one substrate didn't: they were 0.44 eV off against 0.38, though 70% of those measured at 0.2 eV or more had the right sign. The works were compared with those of 62 pairs, mostly from liquid drops on ceramics or glass and then raised by 28% (the median by which the solid metals' calculated surface energies exceed their liquids' measured surface tensions), and were 0.76 J/m² too high on average, most of all on nitrides, SiC and diamond, and their differences were worse than predicting none (1.04 against 0.54 J/m²). The dipole is unchecked. Where two metals' barriers were calculated to differ by 0.65 eV or more, the measured difference was typically a third of that, so a ranking of metals is the calculation's, and may not hold in real contacts. The 25 electron barriers that were calculated at 0.6 eV or less, with 1.5 eV or more for holes, were 0.5 eV too low on average. About a fifth of the library was added after this comparison: most of its magnets, ordered alloys and semimetals, every crystal of over 24 atoms, and those with Pr, Nd or a noble gas. Eleven electron barriers with those metals, seven of them Cr's, were then 0.77 eV off, or 0.43 without Cr on BN, which was 2.2 eV too low. Three more were stopped unfinished.", "properties": {"electron barrier": {"bar": "missed, with an error in a change of substrate of 0.63 eV, against a bar of 0.40 and 1.31 for predicting no change", "least_change_taken_as_resolved": "0.65 eV"}, "hole barrier": {"bar": "missed, with an error in a change of substrate of 0.80 eV, against a bar of 0.40 and 1.71 for predicting no change", "least_change_taken_as_resolved": "0.8 eV"}}, "failed": {"a barrier's change between two metals on one substrate": "an error of 0.44 eV, against a bar of 0.40 and 0.38 for predicting no change", "work of separation": "an error in a change of 1.04 J/m², against a bar of 0.45 and 0.54 for predicting no change"}}, "known_limit": "Against measurements of liquid metals on crystals with a gap, this method's works of separation did worse than predicting no change. They are those of ideal, clean faces, and can be many times the measured ones, above all on diamond, SiC and nitrides. Our DFT code often warns that a k-mesh, which is shifted off Γ, lacks the crystal's symmetry. For 107 bulk crystals with that warning, the HSE06 gaps were within 0.1 eV of VASP's. Its effect on the slabs is untested.", "warnings": ["Nothing tests how far the two crystals would react in time, or whether this interface could be grown. Other faces, endings or oxygen contents can give very different values."], "substrate": {"formula": "Si", "space_group": "Fd-3m", "lattice_lengths_A": [5.431, 5.431, 5.431], "face": "(100)", "cells_in_the_ending": 1, "outer_planes_before_relaxing": "Si, Si at 1.4 Å, Si at 2.7 Å", "hse06_gap_eV": 1.12, "r2scan_rvv10_gap_without_spin_orbit_coupling_eV": 0.72, "spin_orbit_coupling_included": false, "bare_ionisation_energy_eV": 5.25, "bare_electron_affinity_eV": 4.14}, "film": {"formula": "Ni3Sn4", "space_group": "C2/m", "lattice_lengths_A": [12.135, 4.041, 5.201], "face": "(001)", "cells_in_the_ending": 1, "outer_planes_before_relaxing": "NiSn, Sn at 0.7 Å, Ni at 1.7 Å, Sn at 2.6 Å", "on_the_relaxed_bare_face": "each element's outermost atom lies at a depth of 0.0 Å for Sn and 0.1 Å for Ni", "note": "The lattice lengths are the unstrained crystal's, and the bare levels the strained film's.", "bare_work_function_eV": 4.43}, "fit": "3 cells of Ni₃Sn₄(001) on 5 of Si(100), with [130] along [01-3], in 73.7 Å² and 158 atoms; the film is strained by +0.2% and +0.1% in the plane and +0.1% along its normal", "values": {"electron_barrier_eV": 0.75, "hole_barrier_eV": 0.37, "work_of_separation_J_per_m2": 2.27, "shortest_distance_across_A": 2.23, "interface_dipole_eV": -0.45}, "standard_errors": {}, "definitions": {"electron_barrier_eV": "The substrate's conduction edge less the Fermi level.", "hole_barrier_eV": "The Fermi level less the substrate's valence edge.", "work_of_separation_J_per_m2": "The energy to part the interface into two relaxed slabs, with the film still strained.", "shortest_distance_across_A": "The shortest distance between an atom of the substrate and one of the film.", "interface_dipole_eV": "How far joining raises the film's levels against the substrate's, from where a common vacuum level puts them."}, "search": ["the learned potential PET-MAD, with D3's dispersion, relaxed 30 placings, and has a work of separation of 2.41 J/m² for this one", "Si ends, before relaxing and in one cell of its face, in Si, Si at 1.4 Å, Si at 2.7 Å", "Ni₃Sn₄ ends, before relaxing and in one cell of its face, in NiSn, Sn at 0.7 Å, Ni at 1.7 Å, Sn at 2.6 Å", "the far face of Si, away from the interface, is capped with hydrogen, which the count of atoms includes"], "other_endings": [], "bonding": "shortest distance across 2.23 Å (Ni–Si, the film's atom first); contacts within 1.17 times their covalent radii and 0.7 Å of both atoms' shortest: Ni–Si 5.4 per nm² at 2.23–2.37 Å, Sn–Si 4.1 per nm² at 2.58–2.82 Å", "structure": {"cell_A": [[3.84, 7.681, 0.0], [-7.681, 3.84, 0.0], [0.0, 0.0, 51.2]], "symbols": "Si Si Si Si Si Si Si Si Si Si Si Si Si Si Si Si Si H H Si Si Si Si Si Si Si Si Si Si Si Si Si Si Si Si Si H H Si Si Si Si Si Si Si Si Si Si Si Si Si Si Si Si Si H H Si Si Si Si Si Si Si Si Si Si Si Si Si Si Si Si Si H H Si Si Si Si Si Si Si Si Si Si Si Si Si Si Si Si Si H H Ni Sn Sn Ni Sn Sn Ni Ni Sn Sn Ni Sn Sn Ni Ni Sn Sn Ni Sn Sn Ni Ni Sn Sn Ni Sn Sn Ni Ni Sn Sn Ni Sn Sn Ni Ni Sn Sn Ni Sn Sn Ni Ni Sn Sn Ni Sn Sn Ni Ni Sn Sn Ni Sn Sn Ni Ni Sn Sn Ni Sn Sn Ni", "substrate_atoms": 95, "positions_from_the_learned_potential_A": [[-1.92, 6.06, 7.98], [-3.84, 5.74, 9.27], [-3.84, 3.82, 10.63], [-1.92, 3.84, 11.99], [-1.92, 5.76, 13.34], [-3.84, 5.76, 14.7], [-3.84, 3.84, 16.06], [-1.92, 3.84, 17.41], [-1.92, 5.76, 18.77], [-3.84, 5.76, 20.13], [-3.84, 3.84, 21.49], [-1.92, 3.84, 22.84], [-1.92, 5.76, 24.2], [-3.84, 5.73, 25.51], [-3.79, 3.76, 26.8], [-2.03, 3.82, 28.35], [-2.61, 5.79, 29.54], [-1.93, 7.53, 7.76], [-1.92, 5.5, 6.61], [-1.92, 9.9, 7.98], [-3.84, 9.58, 9.27], [-3.84, 7.66, 10.63], [-1.92, 7.68, 11.99], [-1.92, 9.6, 13.34], [-3.84, 9.6, 14.7], [-3.84, 7.68, 16.06], [-1.92, 7.68, 17.41], [-1.92, 9.6, 18.77], [-3.84, 9.6, 20.13], [-3.84, 7.68, 21.49], [-1.92, 7.68, 22.84], [-1.92, 9.6, 24.2], [-3.85, 9.67, 25.53], [-3.88, 7.7, 26.77], [-2.05, 7.66, 28.19], [-2.44, 9.64, 29.37], [-5.77, 3.69, 7.76], [-1.92, 9.34, 6.61], [-5.76, 6.06, 7.98], [-0.0, 1.9, 9.27], [-3.84, 11.5, 10.63], [-5.76, 3.84, 11.99], [-5.76, 5.76, 13.34], [0.0, 1.92, 14.7], [0.0, 0.0, 16.06], [-5.76, 3.84, 17.41], [-5.76, 5.76, 18.77], [0.0, 1.92, 20.13], [-7.68, 3.84, 21.49], [-5.76, 3.84, 22.84], [-5.76, 5.76, 24.2], [-0.0, 1.99, 25.59], [-0.05, 0.07, 26.93], [-5.7, 3.84, 28.1], [-5.01, 5.7, 29.34], [-5.77, 7.53, 7.76], [-5.76, 5.5, 6.61], [1.92, 6.06, 7.98], [-0.0, 5.74, 9.27], [0.0, 3.82, 10.63], [1.92, 3.84, 11.99], [1.92, 5.76, 13.34], [0.0, 5.76, 14.7], [-0.0, 3.84, 16.06], [1.92, 3.84, 17.41], [1.92, 5.76, 18.77], [0.0, 5.76, 20.13], [0.0, 3.84, 21.49], [-5.76, 7.68, 22.84], [1.92, 5.76, 24.2], [0.0, 5.74, 25.62], [0.01, 3.86, 27.08], [-5.62, 7.72, 28.33], [2.52, 5.78, 29.77], [1.91, 7.53, 7.76], [1.92, 5.5, 6.61], [-1.92, 2.22, 7.98], [-0.0, 9.58, 9.27], [0.0, 7.66, 10.63], [1.92, 7.68, 11.99], [-1.92, 1.92, 13.34], [-3.84, 1.92, 14.7], [-0.0, 7.68, 16.06], [1.92, 7.68, 17.41], [-1.92, 1.92, 18.77], [-3.84, 1.92, 20.13], [0.0, 7.68, 21.49], [1.92, 7.68, 22.84], [-1.92, 1.92, 24.2], [0.01, 9.5, 25.54], [0.02, 7.64, 27.03], [1.95, 7.7, 28.45], [-2.09, 1.96, 29.85], [-1.93, 3.69, 7.76], [-1.92, 1.66, 6.61], [-0.4, 6.92, 44.5], [-2.54, 8.34, 44.59], [-4.64, 5.5, 44.13], [-2.46, 6.23, 43.08], [-0.2, 6.99, 42.06], [-3.53, 8.01, 41.54], [-4.48, 5.56, 41.37], [-5.49, 7.36, 39.74], [-1.36, 8.73, 39.62], [-3.38, 5.92, 38.99], [-1.16, 6.65, 38.05], [-5.34, 7.37, 37.11], [-2.24, 8.4, 36.47], [-3.23, 5.94, 36.36], [-4.25, 7.72, 34.75], [-5.21, 5.26, 34.55], [-2.09, 6.32, 34.07], [0.11, 7.08, 33.0], [-4.04, 7.65, 32.07], [-0.73, 8.9, 31.29], [-1.83, 6.32, 31.56], [-5.52, 3.08, 44.5], [0.02, 0.66, 44.59], [1.76, 5.5, 44.13], [-3.74, 10.07, 43.08], [-5.32, 3.15, 42.06], [2.88, 8.01, 41.54], [1.92, 5.56, 41.37], [0.91, 7.36, 39.74], [-6.48, 4.89, 39.62], [-4.66, 9.76, 38.99], [-2.44, 10.49, 38.05], [1.06, 7.37, 37.11], [0.32, 0.72, 36.47], [-4.51, 9.78, 36.36], [2.17, 7.74, 34.74], [1.2, 5.29, 34.53], [-3.38, 10.08, 33.96], [-5.03, 3.2, 32.95], [2.35, 7.78, 32.13], [-6.22, 4.95, 31.48], [-3.42, 10.07, 31.31], [0.88, 3.08, 44.5], [-1.26, 4.5, 44.59], [0.48, 9.34, 44.13], [-1.18, 2.39, 43.08], [1.08, 3.15, 42.06], [-2.25, 4.17, 41.54], [-3.2, 1.72, 41.37], [-4.21, 3.52, 39.74], [-0.08, 4.89, 39.62], [-2.1, 2.08, 38.99], [0.12, 2.81, 38.05], [-4.06, 3.53, 37.11], [-0.96, 4.56, 36.47], [-1.95, 2.1, 36.36], [-2.97, 3.9, 34.76], [-0.09, 9.14, 34.55], [-0.83, 2.5, 34.07], [1.37, 3.21, 33.03], [-2.79, 3.98, 32.1], [0.37, 4.97, 31.37], [-0.7, 2.51, 31.54]], "relaxed_positions_A": [[-1.92, 6.06, 7.98], [-3.84, 5.74, 9.27], [-3.84, 3.82, 10.63], [-1.92, 3.84, 11.99], [-1.92, 5.76, 13.34], [-3.84, 5.76, 14.7], [-3.84, 3.84, 16.06], [-1.92, 3.84, 17.41], [-1.92, 5.76, 18.77], [-3.84, 5.76, 20.13], [-3.84, 3.84, 21.49], [-1.92, 3.84, 22.84], [-1.92, 5.76, 24.2], [-3.84, 5.73, 25.51], [-3.78, 3.76, 26.8], [-2.02, 3.84, 28.35], [-2.61, 5.8, 29.55], [-1.93, 7.53, 7.76], [-1.92, 5.5, 6.61], [-1.92, 9.9, 7.98], [-3.84, 9.58, 9.27], [-3.84, 7.66, 10.63], [-1.92, 7.68, 11.99], [-1.92, 9.6, 13.34], [-3.84, 9.6, 14.7], [-3.84, 7.68, 16.06], [-1.92, 7.68, 17.41], [-1.92, 9.6, 18.77], [-3.84, 9.6, 20.13], [-3.84, 7.68, 21.49], [-1.92, 7.68, 22.84], [-1.92, 9.6, 24.2], [-3.85, 9.67, 25.54], [-3.88, 7.69, 26.76], [-2.05, 7.66, 28.19], [-2.41, 9.66, 29.36], [-5.77, 3.69, 7.76], [-1.92, 9.34, 6.61], [-5.76, 6.06, 7.98], [-0.0, 1.9, 9.27], [-3.84, 11.5, 10.63], [-5.76, 3.84, 11.99], [-5.76, 5.76, 13.34], [0.0, 1.92, 14.7], [0.0, 0.0, 16.06], [-5.76, 3.84, 17.41], [-5.76, 5.76, 18.77], [0.0, 1.92, 20.13], [-7.68, 3.84, 21.49], [-5.76, 3.84, 22.84], [-5.76, 5.76, 24.2], [-0.0, 2.0, 25.59], [-0.05, 0.08, 26.92], [-5.7, 3.86, 28.1], [-5.0, 5.72, 29.33], [-5.77, 7.53, 7.76], [-5.76, 5.5, 6.61], [1.92, 6.06, 7.98], [-0.0, 5.74, 9.27], [0.0, 3.82, 10.63], [1.92, 3.84, 11.99], [1.92, 5.76, 13.34], [0.0, 5.76, 14.7], [0.0, 3.84, 16.06], [1.92, 3.84, 17.41], [1.92, 5.76, 18.77], [0.0, 5.76, 20.13], [0.0, 3.84, 21.49], [-5.76, 7.68, 22.84], [1.92, 5.76, 24.2], [-0.0, 5.75, 25.62], [0.01, 3.87, 27.08], [-5.62, 7.74, 28.33], [2.54, 5.79, 29.78], [1.91, 7.53, 7.76], [1.92, 5.5, 6.61], [-1.92, 2.22, 7.98], [-0.0, 9.58, 9.27], [0.0, 7.66, 10.63], [1.92, 7.68, 11.99], [-1.92, 1.92, 13.34], [-3.84, 1.92, 14.7], [0.0, 7.68, 16.06], [1.92, 7.68, 17.41], [-1.92, 1.92, 18.77], [-3.84, 1.92, 20.13], [0.0, 7.68, 21.49], [1.92, 7.68, 22.84], [-1.92, 1.92, 24.2], [0.01, 9.5, 25.55], [0.02, 7.64, 27.03], [1.96, 7.71, 28.44], [-2.08, 1.97, 29.84], [-1.93, 3.69, 7.76], [-1.92, 1.66, 6.61], [-0.39, 6.91, 44.53], [-2.53, 8.33, 44.62], [-4.64, 5.49, 44.16], [-2.45, 6.22, 43.11], [-0.19, 6.97, 42.09], [-3.52, 8.0, 41.56], [-4.47, 5.55, 41.4], [-5.49, 7.35, 39.76], [-1.35, 8.72, 39.65], [-3.37, 5.91, 39.02], [-1.16, 6.63, 38.08], [-5.34, 7.36, 37.13], [-2.23, 8.39, 36.5], [-3.22, 5.92, 36.39], [-4.27, 7.71, 34.78], [-5.21, 5.25, 34.57], [-2.09, 6.32, 34.1], [0.1, 7.08, 33.0], [-4.03, 7.64, 32.1], [-0.71, 8.9, 31.29], [-1.84, 6.31, 31.58], [-5.51, 3.07, 44.53], [0.03, 0.65, 44.62], [1.76, 5.49, 44.16], [-3.73, 10.06, 43.11], [-5.31, 3.13, 42.09], [2.88, 8.0, 41.56], [1.93, 5.55, 41.4], [0.91, 7.35, 39.76], [-6.47, 4.88, 39.65], [-4.65, 9.75, 39.02], [-2.44, 10.47, 38.08], [1.06, 7.36, 37.13], [0.33, 0.71, 36.5], [-4.5, 9.76, 36.39], [2.16, 7.71, 34.75], [1.19, 5.28, 34.54], [-3.38, 10.07, 33.97], [-5.02, 3.19, 33.0], [2.35, 7.77, 32.13], [-6.19, 4.94, 31.49], [-3.4, 10.06, 31.32], [0.89, 3.07, 44.53], [-1.25, 4.49, 44.62], [0.48, 9.33, 44.16], [-1.17, 2.38, 43.11], [1.09, 3.13, 42.09], [-2.24, 4.16, 41.56], [-3.19, 1.71, 41.4], [-4.21, 3.51, 39.76], [-0.07, 4.88, 39.65], [-2.09, 2.07, 39.02], [0.12, 2.79, 38.08], [-4.06, 3.52, 37.13], [-0.95, 4.55, 36.5], [-1.94, 2.08, 36.39], [-2.97, 3.88, 34.8], [-0.11, 9.13, 34.56], [-0.84, 2.47, 34.08], [1.37, 3.19, 33.05], [-2.8, 3.98, 32.13], [0.37, 4.96, 31.38], [-0.7, 2.51, 31.55]], "largest_force_eV_per_A": 0.023}, "run_times": ["structure search with the learned potential PET-MAD and D3 (158 atoms): 317 s on 16 vCPUs (AMD EPYC).", "r²SCAN+rVV10 potentials and edges of a bulk crystal in our DFT code (2 atoms): 5 s on 16 vCPUs (Intel Xeon).", "HSE06 band edges of a bulk crystal in our DFT code (2 atoms): 6 s on 16 vCPUs (Intel Xeon).", "r²SCAN+rVV10 relaxation of a slab in our DFT code, 3 runs (63 to 158 atoms): 66 to 242 s each on 16 vCPUs (AMD EPYC).", "r²SCAN+rVV10 single point of a slab in our DFT code, 3 runs (63 to 158 atoms): 66 to 336 s each on 16 vCPUs (AMD EPYC)."]}